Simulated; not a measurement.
{"subject": "Segregation of Br to the Σ5 (310)[001] symmetric tilt boundary of Mo (bcc)", "series": ["Guests at the Σ5 (310)[001] symmetric tilt boundary of Mo (bcc), in which the guest changes", "Br at the grain boundaries of Mo (bcc), in which the boundary changes", "Br at the Σ5 (310)[001] symmetric tilt boundary of bcc metals, in which the host changes"], "method": "Plane-wave PAW r²SCAN, at a cutoff of 450 eV, with no spin–orbit coupling, zero-point energy or entropy. The periodic cell has 130 sites and one guest for every 0.78 nm² of the boundary, 9.3 Å from its images. Its size is fixed, and its second boundary, whose atoms are held, is 13.2 Å away. The learned potential PET-MAD proposed forms at the boundary from 19 starts. r²SCAN relaxed 7 of those forms, mostly the likeliest to be lowest. The perfect crystal, in a cell of 128 sites, was searched likewise. The starts had the guest both on sites and in holes, and an atom that it replaces goes to the perfect crystal. A guest beside a vacancy wasn't tried, and a large one may lie lower there. Relaxations ran to 0.015 eV/Å, looser than the program's default, on 5 k-points with a Gaussian smearing of 0.25 eV. Each energy is a single point on 26 k-points, at a smearing of 0.15 eV, with a search for lower electronic states, extrapolated to no smearing. In those the program solves a few k-points and interpolates to the rest, which isn't its default, and the search's trials take a coarser mesh. The other cells' meshes are about as dense. The other methods are such single points on r²SCAN's lowest structures, scaled to their own volume of Mo: PBEsol (300 eV, lengths × 0.9932) and RPBE (300 eV, lengths × 1.008). Neighbours are an element's atoms up to 1.25 times as far as its nearest. A segregation energy is a form's energy less that of the guest's lowest form in the perfect crystal, so a negative one means that the boundary binds it. Whether the guest would dissolve or precipitate isn't tested.", "known_errors": "In our tests on 14 cases in metals, twice the area moved the lowest segregation energy by 0.04 eV on average (6% of the mean size, and at most 0.20 eV), and the change in the work of separation by 0.05 eV on average (5% of the mean size, and at most 0.39 eV). Harder searches on other potentials found a form over 0.05 eV lower, in the bulk or at the boundary, in none of 40 random cases, and on the faces in 1 of 40.", "lab_check": "This sort missed its lab check, of segregation energies in metals. Differences between guests' enthalpies in one metal were off by 0.43 eV, or 139% of their measured size. The median of three of our higher-energy boundaries stood for a polycrystal. Ours is the lowest site's energy at 0 K, while a measurement is made hot, and averages over many sites.", "clean_boundary": {"method": "r²SCAN", "crystal": "bcc", "sigma": 5, "disorientation_deg": 36.87, "energy_J_m2": 1.835, "excess_volume_A": 0.24, "work_of_separation_J_m2": 4.91, "roomiest_hole_radius_A": 2.19, "roomiest_hole_radius_in_the_bulk_A": 1.76, "repeat_in_coincidence_cells": 1, "found_by": "A search of 1,734 trials on interatomic potentials, ranked by the learned PET-MAD, varied the grains' slide, the boundary's number of atoms and its repeat, at the crystal's composition. r²SCAN relaxed the lowest candidates, and this is the lowest of those that ended soundly, or the simplest that ties with it."}, "in_the_perfect_crystal": [{"form": "in place of Mo", "r²SCAN": {"site_without_the_guest": {"neighbours": "14 Mo at a mean 2.91 Å", "Voronoi_volume_A3": 15.6}, "guest_to_neighbours_A": {"Mo": [2.75, 2.75, 2.75, 2.75, 2.75, 2.75, 2.76, 2.76, 3.2, 3.2, 3.2, 3.2, 3.2, 3.2]}, "guest_Voronoi_volume_A3": 16.1, "largest_move_of_the_host_A": 0.05, "guest_Bader_charge_e": -0.71}}], "at_the_boundary": [{"form": "in place of Mo, on the plane (the roomiest site)", "such_places_per_nm2": 6.37, "r²SCAN": {"site_without_the_guest": {"neighbours": "12 Mo at a mean 2.95 Å", "Voronoi_volume_A3": 17.3}, "guest_off_that_site_A": 0.47, "guest_to_neighbours_A": {"Mo": [2.57, 2.64, 2.67, 2.67, 2.76, 2.88, 3.03, 3.07]}, "guest_Voronoi_volume_A3": 17.8, "largest_move_of_the_host_A": 0.14, "guest_Bader_charge_e": -0.7, "segregation_energy_eV": -1.56}}, {"form": "in place of Mo, 1.2 Å from the plane", "such_places_per_nm2": 12.74, "r²SCAN": {"site_without_the_guest": {"neighbours": "11 Mo at a mean 2.87 Å", "Voronoi_volume_A3": 16.4}, "guest_to_neighbours_A": {"Mo": [2.52, 2.59, 2.66, 2.71, 2.73, 2.76, 3.1]}, "guest_Voronoi_volume_A3": 17.0, "largest_move_of_the_host_A": 0.14, "guest_Bader_charge_e": -0.73, "segregation_energy_eV": -1.45}}, {"form": "in place of Mo, 2.1 Å from the plane", "such_places_per_nm2": 12.74, "r²SCAN": {"site_without_the_guest": {"neighbours": "13 Mo at a mean 2.90 Å", "Voronoi_volume_A3": 16.0}, "guest_off_that_site_A": 0.55, "guest_to_neighbours_A": {"Mo": [2.5, 2.56, 2.62, 2.63, 2.9, 2.95, 3.03, 3.07]}, "guest_Voronoi_volume_A3": 17.2, "largest_move_of_the_host_A": 0.2, "guest_Bader_charge_e": -0.7, "segregation_energy_eV": -1.0}}, {"form": "interstitial, on the plane", "such_places_per_nm2": 6.37, "r²SCAN": {"nearest_site_of_the_clean_cell_A": 2.04, "guest_to_neighbours_A": {"Mo": [2.45, 2.45, 2.47, 2.47, 2.5, 2.51, 2.91, 2.92]}, "guest_Voronoi_volume_A3": 14.4, "largest_move_of_the_host_A": 0.51, "guest_Bader_charge_e": -0.85, "segregation_energy_eV": -0.51}}, {"form": "interstitial, 1.0 Å from the plane", "such_places_per_nm2": 12.74, "r²SCAN": {"nearest_site_of_the_clean_cell_A": 1.44, "guest_to_neighbours_A": {"Mo": [2.43, 2.49, 2.5, 2.5, 2.54, 2.66, 2.73]}, "guest_Voronoi_volume_A3": 15.2, "largest_move_of_the_host_A": 1.17, "guest_Bader_charge_e": -0.82, "segregation_energy_eV": -0.45}}, {"form": "in place of Mo, 3.1 Å from the plane (the tightest site)", "such_places_per_nm2": 12.74, "r²SCAN": {"site_without_the_guest": {"neighbours": "13 Mo at a mean 2.88 Å", "Voronoi_volume_A3": 15.6}, "guest_to_neighbours_A": {"Mo": [2.53, 2.6, 2.6, 2.67, 2.83, 2.87, 2.89, 3.03, 3.06, 3.11]}, "guest_Voronoi_volume_A3": 16.1, "largest_move_of_the_host_A": 0.11, "guest_Bader_charge_e": -0.71, "segregation_energy_eV": -0.29}}], "lowest_form": {"segregation_energy_eV": {"r²SCAN": -1.56, "PBEsol": -1.25, "RPBE": -1.33}, "agreement": "The methods agree on the sign. In r²SCAN, PBEsol and RPBE the boundary binds the guest. They span 0.31 eV, or 20% of the largest."}, "cohesion": {"method": "The cell is parted at the weakest cut that was found for the clean boundary (others may be as weak) by 13 Å of vacuum, with a dipole correction, and relaxed. The change in the work of separation is the guest's energy on the faces less that in its lowest form at the boundary (Rice and Wang's measure), so a positive one strengthens it and a negative one embrittles it. This is ideal brittle parting, with no plasticity, and it matters only as far as the guest gathers there. r²SCAN relaxed 5 of the potential's forms on the faces.", "lab_check": "This sort passed its lab check, of the sign of a guest's effect on cohesion in metals. Most of those measurements are loose, and the size of the change is unchecked.", "with_the_guest_in_its_lowest_form_on_or_just_under_either_face": {"form": "added, 2.2 Å beyond the outermost plane of a face", "r²SCAN": {"guest_to_neighbours_A": {"Mo": [2.64, 2.64]}, "largest_move_of_the_host_A": 0.13, "guest_Bader_charge_e": -0.6, "change_in_work_function_eV": 0.36, "segregation_energy_eV": -6.66}, "change_in_work_of_separation_eV_per_guest": {"r²SCAN": -5.1, "PBEsol": -4.56, "RPBE": -4.94}, "at_this_coverage": {"r²SCAN": {"J_m2": -1.04, "percent_of_the_clean_work": -21.2}}, "agreement": "The methods agree on the sign. In r²SCAN, PBEsol and RPBE it lowers the work of separation of the boundary. They span 0.54 eV, or 11% of the largest."}, "with_the_guest_left_where_that_cut_finds_it": {"form": "2.2 Å beyond the outermost plane of a face, with one Mo site left empty on the other face", "r²SCAN": {"site_without_the_guest": {"neighbours": "7 Mo at a mean 2.79 Å"}, "guest_to_neighbours_A": {"Mo": [2.64, 2.64]}, "largest_move_of_the_host_A": 0.14, "guest_Bader_charge_e": -0.6, "change_in_work_function_eV": 0.36, "segregation_energy_eV": -6.4}, "change_in_work_of_separation_eV_per_guest": {"r²SCAN": -4.83, "PBEsol": -4.27, "RPBE": -4.71}, "at_this_coverage": {"r²SCAN": {"J_m2": -0.99, "percent_of_the_clean_work": -20.1}}, "agreement": "The methods agree on the sign. In r²SCAN, PBEsol and RPBE it lowers the work of this parting, which isn't the easiest. They span 0.56 eV, or 12% of the largest."}}, "structure": {"about": "The lowest form at the boundary, relaxed in r²SCAN, in Å, from the guest outwards. The boundary is normal to z.", "cell": [[7.877, 4.982, 0.0], [-7.877, 4.982, 0.0], [0.0, 0.0, 26.391]], "atoms": "Br 0.00 0.00 0.00; Mo 0.76 0.75 -2.34; Mo 0.65 -2.18 -1.34; Mo -1.60 0.76 1.99; Mo 1.54 0.77 2.05; Mo -1.46 -2.12 1.01; Mo 2.87 -0.17 -0.11; Mo 1.68 -2.29 1.06; Mo 0.04 2.87 1.08; Mo -0.86 2.82 -1.35; Mo 0.01 -1.23 3.02; Mo -2.37 0.77 -2.31; Mo -2.47 -2.25 -1.34; Mo -0.83 -1.22 -3.29; Mo -3.64 -0.19 -0.20; Mo 2.28 2.75 -1.36; Mo 2.35 -1.20 -3.25; Mo -3.08 2.73 1.03; Mo 3.17 2.78 1.03; Mo -0.04 1.77 3.98; Mo -3.16 -1.20 2.94; Mo 3.14 -1.21 2.98; Mo -0.07 -4.18 1.96; Mo 3.97 0.76 -2.28; Mo 3.88 -2.21 -1.34; Mo -0.77 1.77 -4.28; Mo -0.75 -4.19 -2.27; Mo 1.54 3.78 2.98; Mo 0.79 3.78 -3.27; Mo -1.61 3.79 2.96; Mo 4.68 0.80 1.96; Mo 2.38 1.77 -4.29; Mo 1.55 -0.21 4.98; Mo -4.78 0.77 1.97; Mo -1.62 -0.21 4.97; Mo -3.95 -1.21 -3.27; Mo 0.81 -0.22 -5.27; Mo -1.62 -3.21 3.96; Mo 1.55 -3.22 3.99; Mo 3.12 1.78 3.98; Mo -3.18 1.77 3.97; Mo 0.81 -3.21 -4.27; Mo -2.35 -0.22 -5.28; Mo -2.35 -3.22 -4.29; Mo 5.89 -0.15 -0.15; Mo -5.50 0.78 -2.27; Mo -3.92 1.77 -4.26; Mo -0.04 -2.20 5.95; Mo 5.53 -1.20 -3.27; Mo 3.95 -0.22 -5.26; Mo -0.77 -2.21 -6.25; Mo -6.70 -0.16 -0.17; Mo 1.53 2.78 5.95; Mo -1.62 2.78 5.95; Mo 4.69 -0.21 4.95; Mo -4.76 -0.22 4.96; Mo -0.04 4.77 4.96; Mo 0.81 2.78 -6.25; Mo -0.05 0.78 6.96; Mo 2.38 -2.20 -6.25; Mo 3.11 -2.20 5.96; Mo -3.19 -2.20 5.95; Mo -2.34 2.78 -6.25; Mo -0.76 0.78 -7.26; Mo -5.50 -0.21 -5.26; Mo 3.11 0.79 6.96; Mo 2.39 0.78 -7.26; Mo -3.20 0.78 6.96; Mo -3.92 -2.21 -6.26; Mo 1.52 -1.21 7.95; Mo -1.63 -1.21 7.95; Mo -3.92 0.78 -7.26; Mo 0.82 -1.22 -8.25; Mo 0.81 -4.20 -7.26; Mo -2.33 -1.21 -8.25; Mo -0.05 3.77 7.95; Mo 7.11 -0.22 -5.26; Mo -0.76 3.77 -8.25; Mo 5.54 0.78 -7.26; Mo 1.52 1.79 8.93; Mo 3.97 -1.21 -8.25; Mo -1.63 1.78 8.93; Mo 4.67 -1.21 7.95; Mo -4.78 -1.21 7.95; Mo 6.25 0.78 6.95; Mo 0.82 1.78 -9.23; Mo -6.35 0.78 6.96; Mo -0.06 -3.20 8.93; Mo -2.33 1.78 -9.24; Mo -0.75 -3.20 -9.24; Mo -0.06 -0.22 9.94; Mo -5.48 -1.21 -8.25; Mo 2.40 -3.20 -9.24; Mo 3.97 1.78 -9.24; Mo 4.67 1.79 8.93; Mo -0.76 -0.23 -10.24; Mo -4.78 1.78 8.94; Mo 3.09 -0.23 9.94; Mo -3.21 -0.22 9.94; Mo 2.40 -0.23 -10.24; Mo -3.91 -0.23 -10.24; Mo 1.49 -2.20 10.94; Mo -1.66 -2.20 10.94; Mo -0.08 2.79 10.94; Mo 0.84 -2.20 -11.24; Mo -0.73 2.78 -11.24; Mo 5.55 -0.23 -10.24; Mo -2.31 -2.20 -11.24; Mo 3.07 2.79 10.94; Mo -3.23 2.79 10.94; Mo 6.24 -0.22 9.94; Mo -6.36 -0.23 9.94; Mo 2.42 2.78 -11.24; Mo -1.56 0.79 11.85; Mo 1.59 0.79 11.85; Mo 3.99 -2.20 -11.24; Mo 0.75 0.79 -12.15; Mo -2.40 0.79 -12.15; Mo -7.06 -0.23 -10.24; Mo 0.02 -4.19 11.85; Mo -4.71 0.79 11.85; Mo 3.90 0.79 -12.15; Mo 4.74 0.79 11.85; Mo -0.83 -4.19 -12.15; Mo -0.41 -1.25 13.04; Mo -5.55 0.79 -12.15; Mo 2.74 -1.25 13.04; Mo -3.56 -1.25 13.04; Mo 1.17 3.73 13.04; Mo 5.90 -1.25 13.04"}, "run_times": ["relaxations with the learned potential PET-MAD, which propose the guest's sites, 3 runs (128 to 130 atoms): 70 to 133 s each on 16 vCPUs (AMD EPYC, Intel Xeon).", "r²SCAN relaxation, 17 runs (128 to 131 atoms): 177 to 1,504 s each on 8 vCPUs (AMD EPYC, Intel Xeon).", "r²SCAN single point, with a search for lower electronic states, in the DFT code, 9 runs (128 to 131 atoms): 331 to 1,372 s each on 16 vCPUs (AMD EPYC, AMD EPYC 9755, Intel Xeon 6975P-C).", "PBEsol stresses of the perfect crystal, for its lattice, in the DFT code (1 atoms): 5 s on 16 vCPUs (AMD EPYC).", "PBEsol single point, with a search for lower electronic states, in the DFT code, 3 runs (128 to 130 atoms): 144 to 279 s each on 16 vCPUs (AMD EPYC).", "RPBE stresses of the perfect crystal, for its lattice, in the DFT code (1 atoms): 4 s on 16 vCPUs (AMD EPYC).", "RPBE single point, with a search for lower electronic states, in the DFT code, 3 runs (128 to 130 atoms): 100 to 261 s each on 16 vCPUs (AMD EPYC).", "PBEsol single point, with a search for lower electronic states, in the DFT code, 3 runs (130 to 131 atoms): 21 to 26 s each on one H100.", "RPBE single point, with a search for lower electronic states, in the DFT code, 3 runs (130 to 131 atoms): 29 to 33 s each on one H100.", "r²SCAN relaxation, 7 runs (130 to 131 atoms): 15 to 46 s each on one H100.", "r²SCAN single point, with a search for lower electronic states, in the DFT code (130 atoms): 69 s on one H200.", "r²SCAN single point, with a search for lower electronic states, in the DFT code, 3 runs (130 to 131 atoms): 72 to 80 s each on one H100.", "PBEsol single point, with a search for lower electronic states, in the DFT code (130 atoms): 28 s on one H200.", "RPBE single point, with a search for lower electronic states, in the DFT code (130 atoms): 28 s on one H200."]}